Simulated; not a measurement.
{"subject": "Diffusion of As in place of Si, with one Si vacancy, along the (011) twin boundary of NiSi (MnP type)", "series": ["Vacancies, alone or with a guest, diffusing along the (011) twin boundary of NiSi (MnP type), in which the moving element changes", "Diffusion of As in place of Si, with one Si vacancy, along grain boundaries of NiSi (MnP type), in which the boundary changes"], "method": "Plane-wave PAW r²SCAN, at a cutoff of 480 eV, with no spin–orbit coupling, zero-point energy, tunnelling or entropy. The periodic cell has 160 sites and one defect, 8.3 Å from its images. Its size is fixed, as are the atoms at its second boundary, 14.4 Å away. The perfect crystal's cell has 96 sites, and meshes that are about as dense. A learned potential proposed the defect's forms and the hops between them, some of several atoms at once, within about 4.5 Å of the boundary. An optimiser of ours then relaxed on r²SCAN's forces the forms that might be lowest, and the forms and saddles of the lowest routes, aiming at 0.03 eV/Å, on 6 k-points and with a Gaussian smearing of 0.25 eV. Those runs had no spin. Hops in which atoms pass from site to site in a ring round the cell, or that take an antisite about half its width from the rest of the defect, were left out. Each relaxed hop was traced from end to end, in steps that move no atom by more than about 1 Å, so a short one may have no points but its ends and its top. No frequencies were calculated. Each energy is a single point on 31 k-points, with a search for lower electronic states, extrapolated from a smearing of 0.15 eV. There the program solves a few k-points and interpolates to the rest, and the search's trials take a coarser mesh. The other methods are such single points on r²SCAN's deciding structures, on 31 k-points, scaled to their own volume of NiSi: PBEsol (360 eV, lengths × 0.9978) and RPBE (360 eV, lengths × 1.0162). Lengths, charges and moments are r²SCAN's. A route is a chain of hops that carries As on without end, at least partly along the named direction, and its migration barrier is its highest point over that defect's lowest form. A guest and its vacancy or extra atom travel together, within about half the cell's width, so routes on which they part are left out. Of the host's atoms only Si was sent from site to site, so forms and routes with antisites weren't sought, though any that turned up count. They could raise or lower the barrier. Each migration barrier counts from the lowest state in its own cell, so where the boundary binds the mover it can have a higher one than the crystal and still carry more.", "known_errors": "In random cases without a gap, a second search, twice as hard and on another potential, changed the easiest direction's value by 0.03 eV on average (2% of the mean value), and by over 0.1 eV in 4 of 32, and the other direction's by 0.02 eV on average (1% of the mean value), and by over 0.1 eV in 3 of 32. In tests, mostly of metals' grain boundaries, a new search in a cell of about twice the area changed the easiest direction's value by 0.15 eV on average (8% of the mean value), and by over 0.1 eV in 7 of 12, and the other direction's by 0.13 eV on average (6% of the mean value), and by over 0.1 eV in 3 of 11. One ordered boundary or interface at 0 K isn't a real one, which is more disordered and has many routes. ", "lab_check": "Too few measurements could be compared to pass or fail our migration barriers in conducting compounds. The mean error of r²SCAN was 1.56 eV for 3 loosely measured activation energies of guests in films of TiN (205% of their size, with all of ours too high). Such measurements disagree widely, and a film may have open gaps between its grains.", "clean_boundary": {"method": "r²SCAN", "crystal": "MnP type", "disorientation_deg": 62.13, "energy_J_m2": 0.279, "excess_volume_A": 0.04, "work_of_separation_J_m2": 3.16, "roomiest_hole_radius_A": 1.95, "roomiest_hole_radius_in_the_bulk_A": 1.93, "repeat_in_coincidence_cells": 1, "found_by": "A search of 854 trials on interatomic potentials, ranked by the learned PET-MAD, varied the grains' slide, the boundary's number of atoms and its repeat, at the crystal's composition. r²SCAN relaxed the lowest candidates, and this is the lowest of those that ended soundly, or the simplest that ties with it."}, "in_the_perfect_crystal": [{"defect": "As in place of Si, with one Si vacancy", "searched": {"PET-MAD": {"starts": 53, "forms": 30, "paths": 158}, "r²SCAN": {"forms": 6, "paths": 3, "further_tops_looked_at": 2}}, "forms": [{"form": "A", "As": {"neighbours_A": {"Ni": [2.3, 2.32, 2.33, 2.38, 2.45, 2.5], "Si": [2.64]}, "next_atom_beyond_those_A": 3.1, "Voronoi_volume_A3": 13.8, "from_the_nearest_Si_site_A": 0.13, "Bader_charge_e": -0.15}, "emptiest_Si_site_before_it_was_emptied": {"neighbours_A": {"Ni": [2.26, 2.31, 2.31, 2.36, 2.39, 2.39], "Si": [2.65, 2.65]}, "next_atom_beyond_those_A": 3.16, "Voronoi_volume_A3": 12.3}, "nearest_atom_to_that_site_now_A": 2.26, "As_to_that_A": 2.52, "over_the_lowest_form_eV": {"r²SCAN": 0.0}}, {"form": "B", "As": {"neighbours_A": {"Ni": [2.29, 2.34, 2.34, 2.37, 2.43, 2.43], "Si": [2.72, 2.72]}, "next_atom_beyond_those_A": 3.19, "Voronoi_volume_A3": 12.9, "from_the_nearest_Si_site_A": 0.04, "Bader_charge_e": -0.14}, "emptiest_Si_site_before_it_was_emptied": {"neighbours_A": {"Ni": [2.26, 2.31, 2.31, 2.36, 2.39, 2.39], "Si": [2.65, 2.65]}, "next_atom_beyond_those_A": 3.16, "Voronoi_volume_A3": 12.3}, "nearest_atom_to_that_site_now_A": 2.22, "As_to_that_A": 4.48, "over_the_lowest_form_eV": {"r²SCAN": 0.25}}], "main_hops": [{"hop": 1, "between_forms": ["A", "A"], "atoms_that_move_A": [["As", 2.39]], "As_at_the_top": {"neighbours_A": {"Ni": [2.18, 2.19]}, "next_atom_beyond_those_A": 2.54, "Voronoi_volume_A3": 15.0, "Bader_charge_e": -0.13}, "top_over_its_two_ends_eV": {"r²SCAN": [1.15, 1.15]}, "top_over_the_lowest_form_eV": {"r²SCAN": 1.15}}, {"hop": 2, "between_forms": ["A", "B"], "atoms_that_move_A": [["Si", 3.21]], "Si_at_the_top": {"neighbours_A": {"Ni": [2.16, 2.17, 2.19, 2.32], "Si": [2.3, 2.52]}, "next_atom_beyond_those_A": 2.9, "Voronoi_volume_A3": 13.1, "Bader_charge_e": 0.48}, "top_over_its_two_ends_eV": {"r²SCAN": [1.49, 1.24]}, "top_over_the_lowest_form_eV": {"r²SCAN": 1.49}}], "lowest_route_in_any_direction": {"hops_in_a_repeat": 6, "repeat_A": 3.35, "highest_hop": 2, "migration_barrier_eV": {"r²SCAN": 1.49, "PBEsol": 1.58, "RPBE": 1.39}}}], "at_the_boundary": [{"defect": "As in place of Si, with one Si vacancy", "searched": {"PET-MAD": {"starts": 89, "forms": 106, "paths": 1063}, "r²SCAN": {"forms": 39, "paths": 16, "further_tops_looked_at": 46}}, "forms": [{"form": "A", "As": {"height_A": 1.01, "neighbours_A": {"Ni": [2.31, 2.35, 2.37, 2.38, 2.41, 2.43], "Si": [2.6]}, "next_atom_beyond_those_A": 3.1, "Voronoi_volume_A3": 13.6, "from_the_nearest_Si_site_A": 0.09, "Bader_charge_e": -0.18}, "emptiest_Si_site_before_it_was_emptied": {"height_A": 1.96, "neighbours_A": {"Ni": [2.22, 2.24, 2.3, 2.34, 2.38, 2.52], "Si": [2.61, 2.69]}, "next_atom_beyond_those_A": 3.15, "Voronoi_volume_A3": 12.2}, "nearest_atom_to_that_site_now_A": 2.17, "As_to_that_A": 2.53, "over_the_lowest_form_eV": {"r²SCAN": 0.0}}, {"form": "B", "As": {"height_A": 1.99, "neighbours_A": {"Ni": [2.28, 2.31, 2.33, 2.39, 2.45, 2.46], "Si": [2.64]}, "next_atom_beyond_those_A": 3.15, "Voronoi_volume_A3": 13.6, "from_the_nearest_Si_site_A": 0.66, "Bader_charge_e": -0.14}, "emptiest_Si_site_before_it_was_emptied": {"height_A": 3.84, "neighbours_A": {"Ni": [2.26, 2.29, 2.31, 2.36, 2.38, 2.38], "Si": [2.65, 2.69]}, "next_atom_beyond_those_A": 3.14, "Voronoi_volume_A3": 12.4}, "nearest_atom_to_that_site_now_A": 1.84, "As_to_that_A": 3.14, "over_the_lowest_form_eV": {"r²SCAN": 0.02}}, {"form": "C", "As": {"height_A": 0.99, "neighbours_A": {"Ni": [2.32, 2.34, 2.36, 2.42, 2.43, 2.44], "Si": [2.63, 2.68]}, "next_atom_beyond_those_A": 3.25, "Voronoi_volume_A3": 13.2, "from_the_nearest_Si_site_A": 0.1, "Bader_charge_e": -0.19}, "emptiest_Si_site_before_it_was_emptied": {"height_A": 1.96, "neighbours_A": {"Ni": [2.22, 2.24, 2.3, 2.34, 2.38, 2.52], "Si": [2.61, 2.69]}, "next_atom_beyond_those_A": 3.15, "Voronoi_volume_A3": 12.2}, "nearest_atom_to_that_site_now_A": 2.15, "As_to_that_A": 3.09, "over_the_lowest_form_eV": {"r²SCAN": 0.19}}, {"form": "D", "As": {"height_A": 0.94, "neighbours_A": {"Ni": [2.32, 2.34, 2.37, 2.38, 2.38, 2.4], "Si": [2.64, 2.68]}, "next_atom_beyond_those_A": 3.23, "Voronoi_volume_A3": 12.9, "from_the_nearest_Si_site_A": 0.11, "Bader_charge_e": -0.2}, "emptiest_Si_site_before_it_was_emptied": {"height_A": 0.95, "neighbours_A": {"Ni": [2.31, 2.32, 2.33, 2.34, 2.36, 2.38], "Si": [2.59, 2.61]}, "next_atom_beyond_those_A": 3.15, "Voronoi_volume_A3": 12.4}, "nearest_atom_to_that_site_now_A": 2.28, "As_to_that_A": 3.24, "over_the_lowest_form_eV": {"r²SCAN": 0.51}}, {"form": "E", "As": {"height_A": 1.9, "neighbours_A": {"Ni": [2.25, 2.26, 2.33, 2.36, 2.46, 2.5], "Si": [2.73, 2.82]}, "next_atom_beyond_those_A": 3.22, "Voronoi_volume_A3": 13.0, "from_the_nearest_Si_site_A": 0.14, "Bader_charge_e": -0.15}, "emptiest_Si_site_before_it_was_emptied": {"height_A": 0.95, "neighbours_A": {"Ni": [2.31, 2.32, 2.33, 2.34, 2.36, 2.38], "Si": [2.59, 2.61]}, "next_atom_beyond_those_A": 3.15, "Voronoi_volume_A3": 12.4}, "nearest_atom_to_that_site_now_A": 2.28, "As_to_that_A": 3.02, "over_the_lowest_form_eV": {"r²SCAN": 0.51}}], "main_hops": [{"hop": 1, "between_forms": ["one that isn't listed", "one that isn't listed"], "atoms_that_move_A": [["Si", 3.23]], "Si_at_the_top": {"height_A": 1.28, "neighbours_A": {"Ni": [2.18, 2.2, 2.24]}, "next_atom_beyond_those_A": 2.5, "Voronoi_volume_A3": 13.2, "Bader_charge_e": 0.52}, "top_over_the_lowest_form_eV": {"r²SCAN": 1.41}}, {"hop": 2, "between_forms": ["E", "C"], "atoms_that_move_A": [["As", 2.95]], "As_at_the_top": {"height_A": 1.33, "neighbours_A": {"Ni": [2.16, 2.17, 2.38]}, "next_atom_beyond_those_A": 2.66, "Voronoi_volume_A3": 15.0, "Bader_charge_e": -0.17}, "top_over_its_two_ends_eV": {"r²SCAN": [0.92, 1.24]}, "top_over_the_lowest_form_eV": {"r²SCAN": 1.43}}, {"hop": 3, "between_forms": ["C", "D"], "atoms_that_move_A": [["Si", 2.42]], "Si_at_the_top": {"height_A": 1.29, "neighbours_A": {"Ni": [2.15, 2.18]}, "next_atom_beyond_those_A": 2.41, "Voronoi_volume_A3": 14.2, "Bader_charge_e": 0.59}, "top_over_its_two_ends_eV": {"r²SCAN": [1.25, 0.93]}, "top_over_the_lowest_form_eV": {"r²SCAN": 1.44}}, {"hop": 4, "between_forms": ["one that isn't listed", "A"], "atoms_that_move_A": [["As", 2.43]], "As_at_the_top": {"height_A": 1.64, "neighbours_A": {"Ni": [2.18, 2.19]}, "next_atom_beyond_those_A": 2.52, "Voronoi_volume_A3": 15.0, "Bader_charge_e": -0.11}, "top_over_the_lowest_form_eV": {"r²SCAN": 1.44}}], "lowest_route_along_[100]": {"hops_in_a_repeat": 32, "repeat_A": {"[100]": 5.11, "[01-1]": 6.5}, "highest_hop": 4, "migration_barrier_eV": {"r²SCAN": 1.44, "PBEsol": 1.38, "RPBE": 1.29}}, "lowest_route_along_[01-1]": {"hops_in_a_repeat": 32, "repeat_A": {"[100]": 5.11, "[01-1]": 6.5}, "highest_hop": 4, "migration_barrier_eV": {"r²SCAN": 1.44, "PBEsol": 1.38, "RPBE": 1.29}}}], "result": {"in the perfect crystal": {"migration_barrier_eV": {"r²SCAN": 1.49, "PBEsol": 1.58, "RPBE": 1.39}}, "along [100]": {"migration_barrier_eV": {"r²SCAN": 1.44, "PBEsol": 1.38, "RPBE": 1.29}}, "along [01-1]": {"migration_barrier_eV": {"r²SCAN": 1.44, "PBEsol": 1.38, "RPBE": 1.29}}, "segregation_energy_eV_negative_if_bound": {"r²SCAN": -0.25, "PBEsol": -0.26, "RPBE": -0.23}, "easiest_top_over_the_lowest_state_in_the_perfect_crystal_eV": {"r²SCAN": 1.19, "PBEsol": 1.12, "RPBE": 1.07}, "easiest_direction_less_the_perfect_crystal_eV": {"r²SCAN": -0.05, "PBEsol": -0.2, "RPBE": -0.09}, "agreement": "In PBEsol and RPBE the migration barrier is lower along the boundary. In r²SCAN the difference is within 0.05 eV of zero. They span 0.15 eV, or 75% of the largest.", "with_the_segregation_energy_counted": {"about": "That difference plus the segregation energy is the change in the activation energy of the flux that this defect carries, while it's dilute and in equilibrium with the perfect crystal. A strongly bound one soon fills its sites, and then gains less. Another defect may carry more.", "easiest_direction_less_the_perfect_crystal_eV": {"r²SCAN": -0.3, "PBEsol": -0.47, "RPBE": -0.32}, "agreement": "The methods agree on the sign. In r²SCAN, PBEsol and RPBE that flux has a lower activation energy along the boundary. They span 0.17 eV, or 36% of the largest."}, "log10_rates": {"about": "The common logarithm of (kT/h) exp(−E/kT), per second, with that migration barrier as E. The prefactor is assumed, and entropies and correlation are left out, so it may be off by a few powers of ten. It's for a defect that is already there.", "at_100_C": {"easiest direction": {"r²SCAN": -6.6, "PBEsol": -5.7, "RPBE": -4.5, "spread": 2.1}, "perfect crystal": {"r²SCAN": -7.2, "PBEsol": -8.4, "RPBE": -5.9, "spread": 2.5}}, "at_400_C": {"easiest direction": {"r²SCAN": 2.4, "PBEsol": 2.8, "RPBE": 3.5, "spread": 1.1}, "perfect crystal": {"r²SCAN": 2.0, "PBEsol": 1.3, "RPBE": 2.7, "spread": 1.4}}}}, "structures": {"of": "As in place of Si, with one Si vacancy, at the boundary, relaxed in r²SCAN", "cell_A": [[5.111, 6.4961, 0.0], [-5.111, 6.4961, 0.0], [0.0, 0.0, 28.746]], "boundary_at_z_A": 14.37, "symbols": "Ni Ni Ni Ni Ni Ni Ni Ni Si Si Si Si Si Si Si Si Si Si Si Si Si Si Si Si Ni Ni Ni Ni Ni Ni Ni Ni Ni Ni Ni Ni Ni Ni Ni Ni Ni Ni Ni Ni Ni Ni Ni Ni Ni Ni Ni Ni Ni Ni Ni Ni Ni Ni Ni Ni Ni Ni Ni Ni Ni Ni Ni Ni Ni Ni Ni Ni Ni Ni Ni Ni Ni Ni Ni Ni Ni Ni Ni Ni Ni Ni Ni Ni Ni Ni Ni Ni Ni Ni Ni Ni Si Si Si Si Si Si Si Si Si Si Si Si Si Si Si Si Si Si Si Si Si Si Si Si Si Si Si Si Si Si Si Si Si Si Si Si Si Si Si Si Si Si Si Si Si Si Si Si Si Si Si Si Si Si Si Si Si Si Si Si Si Si As", "lowest_form_A": [[1.28, 5.98, 0.0], [3.83, 2.73, 0.0], [3.83, 5.33, 0.0], [1.28, 2.09, 0.0], [1.28, 12.48, 0.0], [3.83, 9.23, 0.0], [3.83, 11.83, 0.0], [1.28, 8.58, 0.0], [4.71, 0.76, 0.95], [0.4, 4.01, 0.95], [2.26, 5.54, 1.96], [2.85, 2.29, 1.96], [4.82, 2.29, 26.79], [0.29, 5.54, 26.79], [2.96, 0.76, 27.8], [2.15, 4.01, 27.8], [4.71, 7.26, 0.95], [0.4, 10.51, 0.95], [2.26, 12.04, 1.96], [2.85, 8.79, 1.96], [4.82, 8.79, 26.79], [0.29, 12.04, 26.79], [2.96, 7.26, 27.8], [2.15, 10.51, 27.8], [1.22, 0.97, 2.69], [3.9, 4.21, 2.69], [3.8, 0.42, 3.07], [1.32, 3.67, 3.08], [3.88, 5.96, 5.6], [1.25, 2.71, 5.61], [3.8, 2.13, 5.94], [1.33, 5.38, 5.93], [1.25, 4.4, 8.43], [3.89, 1.15, 8.5], [1.34, 0.57, 8.8], [3.8, 3.82, 8.8], [1.29, 6.14, 11.25], [3.87, 2.84, 11.28], [3.79, 5.57, 11.62], [1.4, 2.28, 11.69], [3.82, 0.49, 14.32], [1.24, 3.73, 14.31], [1.26, 1.16, 14.32], [3.82, 4.38, 14.42], [3.86, 5.5, 17.02], [1.2, 2.24, 17.06], [1.29, 6.04, 17.39], [3.77, 2.8, 17.41], [1.22, 0.53, 19.95], [3.85, 3.78, 19.95], [1.3, 4.37, 20.28], [3.78, 1.12, 20.28], [3.86, 2.1, 22.81], [1.23, 5.35, 22.81], [3.79, 5.93, 23.15], [1.3, 2.68, 23.15], [3.87, 0.41, 25.67], [1.24, 3.66, 25.67], [1.33, 0.96, 26.05], [3.77, 4.21, 26.06], [1.22, 7.46, 2.69], [3.9, 10.71, 2.69], [3.8, 6.91, 3.07], [1.32, 10.16, 3.07], [3.88, 12.45, 5.6], [1.25, 9.2, 5.59], [3.8, 8.62, 5.94], [1.33, 11.87, 5.94], [1.26, 10.91, 8.48], [3.89, 7.67, 8.45], [1.32, 7.06, 8.78], [3.82, 10.31, 8.8], [1.22, 12.58, 11.3], [3.91, 9.34, 11.29], [3.82, 12.06, 11.74], [1.35, 8.82, 11.72], [3.82, 7.01, 14.35], [1.25, 10.25, 14.36], [1.29, 7.68, 14.4], [3.75, 10.9, 14.51], [3.86, 11.99, 17.06], [1.2, 8.75, 17.05], [1.3, 12.55, 17.43], [3.78, 9.3, 17.43], [1.23, 7.03, 19.95], [3.85, 10.28, 19.95], [1.3, 10.86, 20.28], [3.78, 7.61, 20.28], [3.86, 8.59, 22.81], [1.23, 11.84, 22.81], [3.79, 12.43, 23.15], [1.3, 9.18, 23.15], [3.87, 6.91, 25.67], [1.24, 10.16, 25.67], [1.33, 7.46, 26.05], [3.77, 10.71, 26.05], [0.35, 5.6, 3.85], [4.77, 2.35, 3.85], [2.93, 4.01, 4.8], [2.2, 0.76, 4.8], [4.77, 4.07, 6.73], [0.37, 0.83, 6.72], [2.93, 5.71, 7.68], [2.21, 2.45, 7.7], [4.75, 5.78, 9.56], [0.4, 2.53, 9.63], [2.16, 4.15, 10.56], [2.91, 0.88, 10.57], [4.85, 0.96, 12.39], [2.95, 2.48, 13.4], [0.35, 5.69, 15.29], [4.7, 2.45, 15.3], [2.82, 0.91, 16.29], [2.22, 4.15, 16.28], [4.75, 0.87, 18.19], [0.34, 4.12, 18.2], [2.17, 2.48, 19.15], [2.9, 5.72, 19.13], [0.35, 2.42, 21.06], [4.73, 5.67, 21.06], [2.18, 0.8, 22.03], [2.91, 4.04, 22.03], [0.36, 0.74, 23.95], [4.74, 3.98, 23.95], [2.9, 2.34, 24.9], [2.2, 5.59, 24.9], [0.35, 12.09, 3.86], [4.77, 8.84, 3.86], [2.93, 10.5, 4.8], [2.19, 7.26, 4.8], [4.76, 10.57, 6.72], [0.37, 7.32, 6.72], [2.95, 12.2, 7.7], [2.2, 8.96, 7.68], [4.78, 12.22, 9.66], [0.4, 9.02, 9.61], [2.26, 10.68, 10.57], [2.91, 7.47, 10.51], [0.26, 10.72, 12.4], [4.83, 7.52, 12.39], [2.16, 12.2, 13.4], [3.01, 9.06, 13.4], [0.39, 12.23, 15.3], [4.71, 8.97, 15.3], [2.84, 7.44, 16.32], [2.22, 10.68, 16.34], [4.74, 7.36, 18.2], [0.31, 10.62, 18.2], [2.17, 8.98, 19.15], [2.9, 12.22, 19.16], [0.35, 8.92, 21.06], [4.74, 12.16, 21.06], [2.18, 7.29, 22.03], [2.91, 10.54, 22.03], [0.36, 7.23, 23.95], [4.74, 10.48, 23.95], [2.9, 8.84, 24.9], [2.2, 12.08, 24.9], [2.1, 5.7, 13.37]], "top_of_the_easiest_route_A": [[1.28, 5.98, 0.0], [3.83, 2.73, 0.0], [3.83, 5.33, 0.0], [1.28, 2.09, 0.0], [1.28, 12.48, 0.0], [3.83, 9.23, 0.0], [3.83, 11.83, 0.0], [1.28, 8.58, 0.0], [4.71, 0.76, 0.95], [0.4, 4.01, 0.95], [2.26, 5.54, 1.96], [2.85, 2.29, 1.96], [4.82, 2.29, 26.79], [0.29, 5.54, 26.79], [2.96, 0.76, 27.8], [2.15, 4.01, 27.8], [4.71, 7.26, 0.95], [0.4, 10.51, 0.95], [2.26, 12.04, 1.96], [2.85, 8.79, 1.96], [4.82, 8.79, 26.79], [0.29, 12.04, 26.79], [2.96, 7.26, 27.8], [2.15, 10.51, 27.8], [1.22, 0.97, 2.69], [3.89, 4.22, 2.69], [3.79, 0.42, 3.08], [1.32, 3.67, 3.08], [3.88, 5.98, 5.6], [1.25, 2.73, 5.61], [3.79, 2.16, 5.95], [1.32, 5.4, 5.94], [1.25, 4.45, 8.45], [3.87, 1.2, 8.48], [1.32, 0.61, 8.83], [3.83, 3.84, 8.79], [1.22, 6.25, 11.1], [3.87, 2.86, 11.33], [3.68, 5.59, 11.73], [1.36, 2.4, 11.79], [3.87, 0.38, 14.35], [1.23, 3.53, 14.49], [1.3, 1.03, 14.35], [3.8, 4.28, 14.45], [3.88, 5.44, 17.03], [1.21, 2.17, 17.04], [1.31, 5.96, 17.47], [3.8, 2.72, 17.44], [1.24, 0.48, 19.95], [3.86, 3.73, 19.96], [1.31, 4.32, 20.27], [3.79, 1.07, 20.28], [3.87, 2.07, 22.81], [1.24, 5.32, 22.81], [3.79, 5.91, 23.15], [1.31, 2.66, 23.14], [3.87, 0.41, 25.67], [1.24, 3.66, 25.67], [1.34, 0.96, 26.05], [3.77, 4.21, 26.05], [1.22, 7.46, 2.69], [3.9, 10.71, 2.69], [3.8, 6.92, 3.07], [1.32, 10.17, 3.07], [3.87, 12.47, 5.6], [1.24, 9.23, 5.59], [3.8, 8.65, 5.95], [1.33, 11.89, 5.94], [1.25, 10.94, 8.52], [3.88, 7.7, 8.47], [1.32, 7.12, 8.73], [3.81, 10.35, 8.81], [1.23, 12.61, 11.32], [3.9, 9.35, 11.33], [3.88, 12.06, 11.71], [1.34, 8.86, 11.76], [3.81, 6.89, 14.33], [1.28, 10.18, 14.33], [1.25, 7.61, 14.35], [3.8, 10.79, 14.53], [3.89, 11.93, 17.04], [1.21, 8.68, 17.1], [1.31, 12.48, 17.42], [3.77, 9.21, 17.43], [1.24, 6.98, 19.97], [3.86, 10.23, 19.96], [1.31, 10.82, 20.29], [3.79, 7.57, 20.27], [3.87, 8.57, 22.81], [1.23, 11.82, 22.81], [3.79, 12.4, 23.15], [1.31, 9.16, 23.15], [3.87, 6.9, 25.67], [1.24, 10.15, 25.67], [1.34, 7.46, 26.05], [3.78, 10.7, 26.05], [0.35, 5.6, 3.86], [4.76, 2.36, 3.85], [2.93, 4.03, 4.8], [2.19, 0.78, 4.8], [4.77, 4.1, 6.72], [0.37, 0.85, 6.73], [2.94, 5.75, 7.68], [2.19, 2.48, 7.7], [4.73, 5.81, 9.63], [0.38, 2.57, 9.66], [2.25, 4.18, 10.46], [2.9, 0.94, 10.59], [4.86, 0.98, 12.42], [2.98, 2.37, 13.48], [0.46, 5.63, 15.3], [4.74, 2.39, 15.33], [2.85, 0.85, 16.3], [2.26, 4.1, 16.34], [4.76, 0.79, 18.21], [0.32, 4.03, 18.2], [2.18, 2.43, 19.15], [2.92, 5.68, 19.15], [0.36, 2.38, 21.06], [4.74, 5.63, 21.07], [2.19, 0.77, 22.03], [2.91, 4.02, 22.03], [0.36, 0.72, 23.95], [4.74, 3.96, 23.95], [2.9, 2.34, 24.9], [2.21, 5.58, 24.9], [0.35, 12.1, 3.85], [4.77, 8.85, 3.86], [2.93, 10.52, 4.79], [2.2, 7.28, 4.8], [4.75, 10.59, 6.73], [0.36, 7.36, 6.7], [2.92, 12.24, 7.7], [2.19, 9.01, 7.68], [4.73, 12.3, 9.57], [0.4, 9.04, 9.63], [2.26, 10.7, 10.61], [2.93, 7.51, 10.53], [0.21, 10.78, 12.47], [4.82, 7.49, 12.43], [2.22, 12.11, 13.4], [2.98, 8.91, 13.44], [0.38, 12.13, 15.28], [4.66, 8.79, 15.33], [2.74, 7.3, 16.24], [2.24, 10.59, 16.32], [4.75, 7.29, 18.19], [0.33, 10.56, 18.21], [2.18, 8.93, 19.17], [2.91, 12.17, 19.14], [0.36, 8.87, 21.07], [4.74, 12.12, 21.06], [2.19, 7.27, 22.04], [2.91, 10.51, 22.04], [0.36, 7.21, 23.95], [4.74, 10.46, 23.95], [2.9, 8.83, 24.9], [2.21, 12.08, 24.9], [1.38, 4.82, 12.74]]}, "run_times": ["search for forms and paths on the learned potential PET-MAD (159 atoms): 3,108 s on 16 vCPUs (AMD EPYC).", "r²SCAN relaxations of forms, paths and saddles in the DFT code, 22 runs (159 atoms): 20 to 178 s each on one H100.", "force constants on the learned potential PET-MAD, from which DFT's optimiser starts, 16 runs (159 atoms): 92 to 295 s each on 8 vCPUs (AMD EPYC, Intel Xeon).", "search for forms and paths on the learned potential PET-MAD, 13 runs (95 to 159 atoms): 2 to 1,225 s each on 8 vCPUs (AMD EPYC, Intel Xeon).", "r²SCAN single point, with a search for lower electronic states, in the DFT code, 9 runs (159 atoms): 45 to 48 s each on one H100.", "PBEsol stresses of the perfect crystal, for its lattice, in the DFT code (8 atoms): 54 s on 16 vCPUs (AMD EPYC).", "PBEsol single point, with a search for lower electronic states, in the DFT code, 4 runs (159 atoms): 22 to 24 s each on one H100.", "RPBE stresses of the perfect crystal, for its lattice, in the DFT code (8 atoms): 49 s on 16 vCPUs (AMD EPYC).", "RPBE single point, with a search for lower electronic states, in the DFT code, 5 runs (159 to 160 atoms): 20 to 28 s each on one H100.", "r²SCAN single point, with a search for lower electronic states, in the DFT code (160 atoms): 42 s on one H200.", "PBEsol single point, with a search for lower electronic states, in the DFT code (160 atoms): 29 s on one H200.", "r²SCAN relaxations of forms, paths and saddles in the DFT code, 8 runs (95 atoms): 256 to 835 s each on 8 vCPUs (AMD EPYC 9755).", "r²SCAN single point, with a search for lower electronic states, in the DFT code, 5 runs (95 to 96 atoms): 413 to 728 s each on 8 vCPUs (AMD EPYC, AMD EPYC 9755).", "PBEsol single point, with a search for lower electronic states, in the DFT code, 3 runs (95 to 96 atoms): 172 to 258 s each on 8 vCPUs (AMD EPYC, AMD EPYC 9755).", "RPBE single point, with a search for lower electronic states, in the DFT code, 3 runs (95 to 96 atoms): 156 to 262 s each on 8 vCPUs (AMD EPYC, AMD EPYC 9755)."]}